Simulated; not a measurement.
{"formula": "Ra3IrO6", "space_group": "C2/m", "property": "Bader charges", "method": {"name": "r²SCAN, with Bader's analysis of the density", "program": "our DFT code", "known_error": "In our tests on over 100 crystals, our DFT code's and VASP's mean charges of an element differed by 0.01 e in the median, and by about 0.3 e at most, in perchlorates, where our DFT code's match a calculation with all the electrons."}, "notes": ["A Bader charge is not an oxidation state: in a salt it's usually smaller, and in an alloy it also counts how the atoms share the space.", "Our own script averages the atoms' charges, and gives any maximum of the density on a bond between two like atoms of a non-metal or metalloid to those atoms.", "The values leave out spin–orbit coupling.", "The remaining notes are on the crystal's structure and ground state.", "Nearly all the compounds of Ra from which the hull is built are copies of like elements' compounds, so a missing competing phase is likelier than usual.", "With spin–orbit coupling a gap in r²SCAN is usually too narrow, so it needn't be nearer the real one than the gap without.", "The magnetic orders were compared without spin–orbit coupling, which is strong on Ir, and can change which is lowest.", "r²SCAN can choose the wrong magnetic order, or give one to a crystal that really has none."], "caution": "The crystal's structure or ground state is in some doubt; see the notes after the results.", "values": {"mean_charges_e": {"Ra": 1.61, "Ir": 2.29, "O": -1.19}, "mean_basin_volumes_Å3": {"Ra": 27.1, "Ir": 10.6, "O": 14.6}}, "structure": {"cell": {"a": 10.723, "b": 6.188, "c": 6.48, "beta": 123.48}, "sites": [["Ra", "2a", 0, 0, 0], ["Ra", "4i", 0.2408, 0, 0.7281], ["Ir", "2d", 0, 0.5, 0.5], ["O", "4i", 0.2947, 0, 0.2165], ["O", "8j", 0.0492, 0.2787, 0.3439]], "relaxed_in": "r²SCAN", "starting_structure": "a guess, made by putting other elements into another crystal's structure, with its cell estimated from like compounds, by learned potentials and a fit to DFT's volumes"}, "ground_state": {"method": "r²SCAN", "program": "our DFT code", "energy_above_hull_meV_per_atom": 0, "magnetic_order": "antiferromagnetic"}, "notes_on_the_results": {"notes": ["The remaining notes are on the crystal's structure and ground state.", "Without a U, the gap in r²SCAN of a compound with moments on an open d shell can be several times too narrow."]}, "run_times": {"this_property": ["Our DFT code, r²SCAN single point with Bader charges (20 atoms, 120 k-points, spin-polarised): 60 s on 16 vCPUs (Intel Xeon)."]}}